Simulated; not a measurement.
{"material": "Pm-3m AuZn(110) on I4mm BaSrTi₂O₆(100) [perovskite (110)]", "family": "metals on semiconductors and insulators", "design": {"substrate": "BaSrTi2O6", "film": "AuZn", "fit": 1}, "method": "One abrupt interface between two stoichiometric slabs in vacuum, at 0 K, with the film strained to the substrate. Indices are on the axes of each space group's standard setting. Each crystal was relaxed beforehand in r²SCAN+rVV10 in VASP. The learned potential PET-MAD ranked its faces and endings, and with D3 chose the arrangement, and but for magnetic metals and some other magnets set the film's thinning and inner displacements and each slab's far face, which DFT holds as they are. r²SCAN+rVV10 in our DFT code (PAW, 480 eV, dipole correction) relaxed up to 6 Å on each side of the interface, and the same atoms of each slab alone, for up to three pairs of endings. The values are those of the pair with the highest work of separation less the cost of its two cuts, which is the potential's less what the bare slabs gain in DFT. Band edges are those of the unstrained bulk crystals in HSE06, plus any spin–orbit shift from r²SCAN in VASP, lined up by the atoms' potentials in each slab's middle, and followed to the interface along any field there.", "check_against_measurements": {"summary": "The barriers were compared with published measurements on 249 pairs, whatever face was measured and with a pair's two barriers related by its measured gap, and were 0.45 eV off for electrons and 0.53 for holes (root mean square), with the largest misses on wide gaps. Their differences between two substrates under one metal beat predicting none, though for electrons only narrowly without the gaps of over 5 eV, but those between two metals on one substrate didn't: they were 0.44 eV off against 0.38, though 70% of those measured at 0.2 eV or more had the right sign. The works were compared with those of 62 pairs, mostly from liquid drops on ceramics or glass and then raised by 28% (the median by which the solid metals' calculated surface energies exceed their liquids' measured surface tensions), and were 0.76 J/m² too high on average, most of all on nitrides, SiC and diamond, and their differences were worse than predicting none (1.04 against 0.54 J/m²). The dipole is unchecked. Where two metals' barriers were calculated to differ by 0.65 eV or more, the measured difference was typically a third of that, so a ranking of metals is the calculation's, and may not hold in real contacts. The 25 electron barriers that were calculated at 0.6 eV or less, with 1.5 eV or more for holes, were 0.5 eV too low on average. About a fifth of the library was added after this comparison: most of its magnets, ordered alloys and semimetals, every crystal of over 24 atoms, and those with Pr, Nd or a noble gas. Eleven electron barriers with those metals, seven of them Cr's, were then 0.77 eV off, or 0.43 without Cr on BN, which was 2.2 eV too low. Three more were stopped unfinished.", "properties": {"electron barrier": {"bar": "missed, with an error in a change of substrate of 0.63 eV, against a bar of 0.40 and 1.31 for predicting no change", "least_change_taken_as_resolved": "0.65 eV"}, "hole barrier": {"bar": "missed, with an error in a change of substrate of 0.80 eV, against a bar of 0.40 and 1.71 for predicting no change", "least_change_taken_as_resolved": "0.8 eV"}}, "failed": {"a barrier's change between two metals on one substrate": "an error of 0.44 eV, against a bar of 0.40 and 0.38 for predicting no change", "work of separation": "an error in a change of 1.04 J/m², against a bar of 0.45 and 0.54 for predicting no change"}}, "warnings": ["BaSrTi₂O₆ is a small ordered cell, which stands for a crystal whose mixed atoms are usually disordered. Its gap and band edges may differ from a random one's by a few tenths of an eV.", "Nothing tests how far the two crystals would react in time, or whether this interface could be grown. Other faces, endings or oxygen contents can give very different values."], "caution": "Some of these results are doubtful; see the notes after them.", "substrate": {"formula": "BaSrTi2O6", "space_group": "I4mm", "lattice_lengths_A": [5.577, 5.577, 7.928], "face": "(100)", "cells_in_the_ending": 1, "outer_planes_before_relaxing": "O₂, BaSrTi₂O₂ at 1.4 Å, O₄ at 2.8 Å (the cut goes through a plane of O₄, and leaves it partly filled, with O₂)", "on_the_relaxed_bare_face": "each element's outermost atom lies at a depth of 0.0 Å for O, 0.9 Å for Ba, 1.1 Å for Sr and 1.1 Å for Ti", "hse06_gap_eV": 3.31, "r2scan_rvv10_gap_without_spin_orbit_coupling_eV": 2.23, "spin_orbit_coupling_included": true, "bare_ionisation_energy_eV": 7.03, "bare_electron_affinity_eV": 3.72}, "film": {"formula": "AuZn", "space_group": "Pm-3m", "lattice_lengths_A": [3.14, 3.14, 3.14], "face": "(110)", "cells_in_the_ending": 1, "outer_planes_before_relaxing": "AuZn, AuZn at 2.2 Å", "on_the_relaxed_bare_face": "each element's outermost atom lies at a depth of 0.0 Å for Zn and 0.1 Å for Au", "note": "The lattice lengths are the unstrained crystal's, and the bare levels the strained film's.", "bare_work_function_eV": 4.8}, "fit": "3 cells of AuZn(110) on 1 of BaSrTi₂O₆(100), with [1-11] along [010], in 44.2 Å² and 106 atoms; the film is strained by +3.1% and +2.5% in the plane and −2.6% along its normal", "values": {"electron_barrier_eV": 0.14, "hole_barrier_eV": 3.16, "work_of_separation_J_per_m2": 1.24, "shortest_distance_across_A": 1.92, "interface_dipole_eV": 0.94}, "standard_errors": {"electron_barrier_eV": 0.2, "hole_barrier_eV": 0.2, "interface_dipole_eV": 0.2}, "definitions": {"electron_barrier_eV": "The substrate's conduction edge less the Fermi level.", "hole_barrier_eV": "The Fermi level less the substrate's valence edge.", "work_of_separation_J_per_m2": "The energy to part the interface into two relaxed slabs, with the film still strained.", "shortest_distance_across_A": "The shortest distance between an atom of the substrate and one of the film.", "interface_dipole_eV": "How far joining raises the film's levels against the substrate's, from where a common vacuum level puts them.", "standard_errors": "Rough allowances for tied endings, a field in a slab, charge in r²SCAN's bands or a semimetal's gap on the k-mesh. They aren't statistical, and leave out the method's own error."}, "search": ["the learned potential PET-MAD, with D3's dispersion, relaxed 32 placings, and has a work of separation of 1.33 J/m² for this one", "BaSrTi₂O₆ ends, before relaxing and in one cell of its face, in O₂, BaSrTi₂O₂ at 1.4 Å, O₄ at 2.8 Å (the cut goes through a plane of O₄, and leaves it partly filled, with O₂)", "AuZn ends, before relaxing and in one cell of its face, in AuZn, AuZn at 2.2 Å", "BaSrTi₂O₆'s indices are on its ordered cell's axes, and its (100) is the (110) face of its parent perovskite"], "other_endings": [], "bonding": "shortest distance across 1.92 Å (Zn–O, the film's atom first); contacts within 1.17 times their covalent radii and 0.7 Å of both atoms' shortest: Zn–O 4.5 per nm² at 1.92 Å, Au–Ti 4.5 per nm² at 3.16–3.23 Å, Au–Ba 2.3 per nm² at 3.20 Å, Au–Sr 4.5 per nm² at 3.67–3.72 Å", "structure": {"cell_A": [[5.577, 0.0, 0.0], [0.0, 7.928, 0.0], [0.0, 0.0, 44.8]], "symbols": "O O Ba Sr Ti Ti O O O O O O Ba Sr Ti Ti O O O O O O Ba Sr Ti Ti O O O O O O Ba Sr Ti Ti O O O O O O Ba Sr Ti Ti O O O O O O Ba Sr Ti Ti O O O O O O Ba Sr Ti Ti O O O O Au Zn Au Zn Au Zn Au Zn Au Zn Au Zn Au Zn Au Zn Au Zn Au Zn Au Zn Au Zn Au Zn Au Zn Au Zn Au Zn Au Zn Au Zn", "substrate_atoms": 70, "positions_from_the_learned_potential_A": [[1.21, 2.05, 6.65], [4.34, 5.78, 6.65], [5.57, 7.88, 7.57], [5.55, 3.92, 7.82], [3.04, 5.9, 7.82], [2.51, 1.96, 7.81], [2.77, 7.87, 7.7], [2.8, 3.89, 7.81], [4.06, 5.95, 9.31], [1.21, 5.86, 9.01], [1.5, 1.87, 9.3], [4.34, 1.91, 9.03], [2.77, 3.93, 10.58], [2.8, 7.92, 10.57], [5.52, 1.98, 10.54], [0.05, 5.98, 10.53], [5.57, 3.87, 10.53], [0.02, 7.84, 10.54], [1.4, 1.91, 11.94], [4.18, 1.91, 11.94], [4.19, 5.87, 11.95], [1.39, 5.87, 11.95], [0.0, 7.89, 13.34], [0.0, 3.95, 13.34], [2.79, 5.95, 13.34], [2.79, 1.98, 13.34], [2.79, 7.84, 13.34], [2.79, 3.88, 13.34], [4.19, 5.87, 14.73], [1.39, 5.87, 14.73], [1.4, 1.91, 14.73], [4.18, 1.91, 14.73], [2.79, 3.93, 16.12], [2.79, 7.92, 16.12], [0.0, 1.98, 16.12], [0.0, 5.95, 16.12], [0.0, 3.88, 16.12], [0.0, 7.84, 16.12], [1.4, 1.91, 17.52], [4.18, 1.91, 17.52], [4.19, 5.87, 17.52], [1.39, 5.87, 17.52], [0.0, 7.89, 18.91], [0.0, 3.95, 18.91], [2.79, 5.95, 18.91], [2.79, 1.98, 18.91], [2.79, 7.84, 18.91], [2.79, 3.88, 18.91], [4.17, 5.89, 20.39], [1.37, 5.86, 20.3], [1.42, 1.9, 20.39], [4.21, 1.93, 20.31], [2.8, 3.92, 21.67], [2.78, 7.91, 21.63], [0.04, 1.95, 21.71], [5.54, 5.96, 21.71], [0.01, 3.88, 21.8], [0.0, 7.85, 21.72], [1.27, 1.88, 23.26], [4.04, 1.78, 23.0], [4.35, 5.9, 23.28], [1.57, 6.03, 23.0], [0.02, 7.88, 24.62], [0.02, 3.91, 24.44], [2.66, 5.88, 24.45], [2.95, 2.01, 24.45], [2.82, 7.83, 24.86], [2.8, 3.89, 24.37], [1.27, 5.69, 25.62], [4.36, 2.1, 25.61], [5.44, 4.0, 38.08], [4.51, 6.65, 38.15], [3.59, 5.33, 35.94], [0.79, 5.32, 35.97], [5.44, 4.0, 33.82], [4.51, 6.65, 33.82], [3.55, 5.22, 31.69], [0.8, 5.35, 31.63], [0.03, 3.9, 29.46], [4.68, 6.46, 29.73], [4.04, 5.47, 27.34], [1.3, 5.0, 27.4], [1.73, 6.64, 38.08], [0.8, 1.36, 38.15], [5.44, 0.04, 35.94], [2.65, 0.04, 35.97], [1.72, 6.65, 33.82], [0.79, 1.36, 33.82], [5.43, 0.04, 31.75], [2.65, 0.02, 31.68], [1.99, 6.58, 29.44], [0.92, 1.33, 29.72], [5.57, 7.86, 27.79], [2.83, 7.85, 27.0], [3.58, 1.36, 38.08], [2.65, 4.0, 38.15], [1.73, 2.68, 35.94], [4.51, 2.68, 35.97], [3.58, 1.36, 33.82], [2.65, 4.0, 33.82], [1.8, 2.77, 31.69], [4.56, 2.65, 31.63], [3.61, 1.24, 29.49], [2.82, 3.9, 29.37], [1.6, 2.28, 27.3], [4.36, 2.75, 27.41]], "relaxed_positions_A": [[1.21, 2.05, 6.65], [4.34, 5.78, 6.65], [5.57, 7.88, 7.57], [5.55, 3.92, 7.82], [3.04, 5.9, 7.82], [2.51, 1.96, 7.81], [2.77, 7.87, 7.7], [2.8, 3.89, 7.81], [4.06, 5.95, 9.31], [1.21, 5.86, 9.01], [1.5, 1.87, 9.3], [4.34, 1.91, 9.03], [2.77, 3.93, 10.58], [2.8, 7.92, 10.57], [5.52, 1.98, 10.54], [0.05, 5.98, 10.53], [5.57, 3.87, 10.53], [0.02, 7.84, 10.54], [1.4, 1.91, 11.94], [4.18, 1.91, 11.94], [4.19, 5.87, 11.95], [1.39, 5.87, 11.95], [0.0, 7.89, 13.34], [0.0, 3.95, 13.34], [2.79, 5.95, 13.34], [2.79, 1.98, 13.34], [2.79, 7.84, 13.34], [2.79, 3.88, 13.34], [4.19, 5.87, 14.73], [1.39, 5.87, 14.73], [1.4, 1.91, 14.73], [4.18, 1.91, 14.73], [2.79, 3.93, 16.12], [2.79, 7.92, 16.12], [0.0, 1.98, 16.12], [0.0, 5.95, 16.12], [0.0, 3.88, 16.12], [0.0, 7.84, 16.12], [1.4, 1.91, 17.52], [4.18, 1.91, 17.52], [4.19, 5.87, 17.52], [1.39, 5.87, 17.52], [0.0, 7.89, 18.91], [0.0, 3.95, 18.91], [2.79, 5.95, 18.91], [2.79, 1.98, 18.91], [2.79, 7.84, 18.91], [2.79, 3.88, 18.91], [4.17, 5.88, 20.36], [1.37, 5.85, 20.27], [1.42, 1.9, 20.36], [4.2, 1.93, 20.28], [2.8, 3.93, 21.67], [2.78, 7.92, 21.65], [0.03, 1.96, 21.72], [5.55, 5.97, 21.71], [0.01, 3.87, 21.76], [-0.0, 7.84, 21.69], [1.27, 1.88, 23.22], [4.05, 1.79, 22.98], [4.35, 5.88, 23.24], [1.56, 6.01, 22.98], [0.01, 7.88, 24.61], [0.03, 3.92, 24.41], [2.66, 5.9, 24.45], [2.95, 2.03, 24.47], [2.82, 7.82, 24.78], [2.8, 3.89, 24.37], [1.26, 5.68, 25.6], [4.38, 2.11, 25.59], [5.49, 3.96, 38.12], [4.57, 6.6, 38.19], [3.64, 5.29, 35.98], [0.84, 5.28, 36.01], [5.49, 3.96, 33.86], [4.56, 6.61, 33.86], [3.51, 5.22, 31.68], [0.74, 5.38, 31.67], [0.04, 3.88, 29.45], [4.69, 6.45, 29.74], [4.03, 5.47, 27.34], [1.28, 4.99, 27.39], [1.78, 6.6, 38.12], [0.85, 1.32, 38.19], [5.5, 0.0, 35.98], [2.7, -0.0, 36.01], [1.78, 6.61, 33.86], [0.85, 1.32, 33.86], [5.37, 0.05, 31.76], [2.59, 0.05, 31.7], [1.97, 6.54, 29.48], [0.94, 1.31, 29.76], [5.59, 7.86, 27.8], [2.82, 7.84, 27.07], [3.64, 1.32, 38.12], [2.71, 3.96, 38.19], [1.78, 2.64, 35.98], [4.56, 2.64, 36.01], [3.63, 1.32, 33.86], [2.7, 3.96, 33.86], [1.78, 2.85, 31.67], [4.57, 2.67, 31.67], [3.66, 1.26, 29.54], [2.82, 3.88, 29.31], [1.63, 2.27, 27.33], [4.39, 2.73, 27.41]], "largest_force_eV_per_A": 0.038}, "notes_on_the_results": {"known_limit": "Against measurements of liquid metals on crystals with a gap, this method's works of separation did worse than predicting no change. They are those of ideal, clean faces, and can be many times the measured ones, above all on diamond, SiC and nitrides. Our DFT code often warns that a k-mesh, which is shifted off Γ, lacks the crystal's symmetry. For 107 bulk crystals with that warning, the HSE06 gaps were within 0.1 eV of VASP's. Its effect on the slabs is untested. ", "warnings": ["BaSrTi₂O₆'s bare levels, and so the dipole, are those of its partly filled plane, and may be far from a real surface's. So may the line-up, where the crystals hardly bond.", "The Fermi level has reached r²SCAN's own conduction band, whose carriers hold it back, so the barriers are less sure. The edges are read just behind the relaxed atoms."]}, "run_times": ["structure search with the learned potential PET-MAD and D3 (106 atoms): 194 s on 16 vCPUs (AMD EPYC).", "r²SCAN+rVV10 potentials and edges of a bulk crystal in our DFT code (10 atoms): 10 s on 16 vCPUs (AMD EPYC).", "HSE06 band edges of a bulk crystal in our DFT code (10 atoms): 11 s on 16 vCPUs (AMD EPYC).", "r²SCAN+rVV10 relaxation of a slab in our DFT code, 3 runs (36 to 106 atoms): 43 to 651 s each on 16 vCPUs (Intel Xeon).", "r²SCAN+rVV10 single point of a slab in our DFT code, 3 runs (36 to 106 atoms): 69 to 403 s each on 16 vCPUs (AMD EPYC, Intel Xeon)."]}